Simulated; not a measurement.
{"formula": "AcSi3N5", "space_group": "P2_12_12_1", "property": "orbital make-up of the electronic states", "method": {"name": "r²SCAN, with Löwdin's projections of the states", "program": "our DFT code", "known_error": "In our tests on 61 crystals, our DFT code and VASP agreed within 0.05 eV on a centre and 1 point on a share nine times in ten, but another choice of orbitals often changes a share by 10 to 60% of itself, and typically moves a centre by 0.1 eV, or by 0.3 for an early metal's d and 0.7 for a metal's p."}, "notes": ["Our DFT code projects the states on free atoms' orbitals, made orthogonal by Löwdin's method, and our own script averages over energy, so counts and shares are approximate.", "A shell's centre is the mean energy of the middle 80% of its filled states, over all its element's atoms, and its marks are the means around their 10% and 90% points. Its count includes its share of the bonds, so a formally empty shell has one too.", "What a shell has below the lowest energy that is counted, as in the 2s bands of N, O and F, is left out, so its count can be short.", "Energies are from the valence-band top, and states are counted down to −12 eV. A shell may have gaps between its marks, so its centre is a mean and needn't be a level. Weight in a distant band can pull a mark far out, and the centre too.", "The shares of the highest filled and the lowest empty state are means over any states that are degenerate with them. Those within 0.3 eV can differ, since a flatter band nearby can outweigh that state.", "The rest of the states lies in shells that aren't named, such as most elements' outer s, or in no orbital, as between the atoms. Most metals' empty p shells aren't projected on, so their neighbours' counts and shares take in part of that weight.", "The d shell of Ac is wide enough to take in part of the neighbours' states, so its weight in the filled states can be too high.", "The f shell of Ac is empty in the free atom, so its count is mixed in from other states, and its weight in the filled states depends much on the projection.", "r²SCAN puts the empty f levels of Ac too low, so their share of the lowest empty states can be too high.", "The values leave out spin–orbit coupling.", "The remaining notes are on the crystal's structure and ground state.", "The gap in r²SCAN is typically 20 to 30% too narrow, by our tests."], "structure": {"cell": {"a": 4.876, "b": 7.886, "c": 11.475}, "sites": [["Ac", "4a", 0.0037, 0.0566, 0.1641], ["Si", "4a", 0.0106, 0.4684, 0.0424], ["Si", "4a", 0.0002, 0.6637, 0.6569], ["Si", "4a", 0.0228, 0.2944, 0.5842], ["N", "4a", 0.0272, 0.342, 0.925], ["N", "4a", 0.1391, 0.2085, 0.7096], ["N", "4a", 0.163, 0.3901, 0.1638], ["N", "4a", 0.1713, 0.9846, 0.9101], ["N", "4a", 0.1838, 0.6558, -0.002]], "relaxed_in": "r²SCAN", "starting_structure": "a guess, made by putting other elements into another crystal's structure, and relaxing or resizing it with learned potentials"}, "values": {"filled_shells": {"Ac 6d": {"electrons_per_atom": 1.2, "centre_eV": -2.49, "lower_mark_eV": -5.8, "upper_mark_eV": -0.8}, "Ac 5f": {"electrons_per_atom": 0.4, "centre_eV": -2.43, "lower_mark_eV": -6.8, "upper_mark_eV": -0.5}, "Si 3p": {"electrons_per_atom": 1.1, "centre_eV": -4.96, "lower_mark_eV": -7.4, "upper_mark_eV": -2.2}, "N 2p": {"electrons_per_atom": 4.4, "centre_eV": -3.19, "lower_mark_eV": -7.2, "upper_mark_eV": -0.7}}, "shares_within_0.3_eV_of_the_valence_band_top_percent": {"N 2p": 88, "Ac 6d": 4, "Ac 5f": 2, "Si 3p": 1, "the rest": 4}, "shares_within_0.3_eV_of_the_conduction_band_bottom_percent": {"Ac 6d": 45, "Si 3p": 17, "Ac 5f": 10, "N 2p": 7, "the rest": 21}, "shares_of_the_highest_filled_state_percent": {"N 2p": 90, "Ac 5f": 4, "Ac 6d": 2, "Si 3p": 1, "the rest": 4}, "shares_of_the_lowest_empty_state_percent": {"Ac 6d": 37, "Ac 5f": 9, "Si 3p": 8, "N 2p": 6, "the rest": 39}}, "ground_state": {"method": "r²SCAN", "program": "our DFT code", "energy_above_hull_meV_per_atom": 0, "magnetic_order": "none"}, "run_times": {"this_property": ["Our DFT code, r²SCAN single point with density of states (36 atoms, 60 k-points, 420-point k-mesh for the density of states): 3.5 min on 16 vCPUs (Intel Xeon)."]}}